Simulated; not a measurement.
{"material": "I-42d AgGaTe₂(110) on F-43m CdSe(110)", "family": "junctions of semiconductors and insulators", "design": {"substrate": "CdSe F-43m", "film": "AgGaTe2", "fit": 1}, "method": "One abrupt interface between two stoichiometric slabs in vacuum, at 0 K, with the film strained to the substrate. Indices are on the axes of each space group's standard setting. Each crystal was relaxed beforehand in r²SCAN+rVV10 in VASP. The learned potential PET-MAD ranked its faces and endings, and with D3 chose the arrangement, and but for magnetic metals and some other magnets set the film's thinning and inner displacements and each slab's far face, which DFT holds as they are. r²SCAN+rVV10 in our DFT code (PAW, 480 eV, dipole correction) relaxed up to 6 Å on each side of the interface, and the same atoms of each slab alone, for up to three pairs of endings. The values are those of the pair with the highest work of separation less the cost of its two cuts, which is the potential's less what the bare slabs gain in DFT. Band edges are those of the unstrained bulk crystals in HSE06, plus any spin–orbit shift from r²SCAN in VASP, lined up by the atoms' potentials in each slab's middle, and followed to the interface along any field there.", "check_against_measurements": {"summary": "The valence offsets were compared with published measurements on 103 pairs, whatever face was measured, and the conduction offsets on 40, many of them derived from measured gaps. They were 0.91 and 0.93 eV off (root mean square). Half of the valence offsets were within 0.38 eV, but 19 missed by over 1 eV, and the worst by 3.9 eV. Sorted afterwards, those with a face that is said to be made neutral by a partly filled plane, or with a warning of a field, did no better than predicting no change, and those with a gap of over 6 eV were about 1.2 eV off. The work and the dipole are unchecked. About a fifth of the library was added after this comparison: most of its magnets, ordered alloys and semimetals, every crystal of over 24 atoms, and those with Pr, Nd or a noble gas.", "properties": {"valence offset": {"bar": "missed, with a mean error in a change of 0.92 eV, against a bar of 0.35 and 1.76 for predicting no change", "least_change_taken_as_resolved": "0.95 eV"}, "conduction offset": {"bar": "missed, with a mean error in a change of 0.70 eV, against a bar of 0.35 and 1.42 for predicting no change", "least_change_taken_as_resolved": "0.95 eV"}}}, "known_limit": "Our DFT code often warns that a k-mesh, which is shifted off Γ, lacks the crystal's symmetry. For 107 bulk crystals with that warning, the HSE06 gaps were within 0.1 eV of VASP's. Its effect on the slabs is untested.", "warnings": ["Nothing tests how far the two crystals would react in time, or whether this interface could be grown. Other faces, endings or oxygen contents can give very different values."], "substrate": {"formula": "CdSe", "space_group": "F-43m", "lattice_lengths_A": [6.111, 6.111, 6.111], "face": "(110)", "cells_in_the_ending": 1, "outer_planes_before_relaxing": "CdSe, CdSe at 2.2 Å", "on_the_relaxed_bare_face": "each element's outermost atom lies at a depth of 0.0 Å for Se and 0.7 Å for Cd", "hse06_gap_eV": 1.39, "r2scan_rvv10_gap_without_spin_orbit_coupling_eV": 1.01, "spin_orbit_coupling_included": true, "bare_ionisation_energy_eV": 6.18, "bare_electron_affinity_eV": 4.79}, "film": {"formula": "AgGaTe2", "space_group": "I-42d", "lattice_lengths_A": [6.32, 6.32, 12.068], "face": "(110)", "cells_in_the_ending": 1, "outer_planes_before_relaxing": "AgGaTe₂, AgGaTe₂ at 2.3 Å", "on_the_relaxed_bare_face": "each element's outermost atom lies at a depth of 0.0 Å for Te, 1.3 Å for Ga and 1.3 Å for Ag", "note": "The lattice lengths are the unstrained crystal's, and the bare levels the strained film's.", "hse06_gap_eV": 1.06, "r2scan_rvv10_gap_without_spin_orbit_coupling_eV": 0.77, "spin_orbit_coupling_included": true, "bare_ionisation_energy_eV": 5.18, "bare_electron_affinity_eV": 4.12}, "fit": "1 cell of AgGaTe₂(110) on 2 of CdSe(110), with [1-1-1] along [1-1-2], in 52.8 Å² and 84 atoms; the film is strained by +1.3% and −3.3% in the plane and +0.6% along its normal", "values": {"valence_offset_eV": 0.88, "conduction_offset_eV": 0.55, "work_of_separation_J_per_m2": 0.8, "shortest_distance_across_A": 2.45, "interface_dipole_eV": -0.13, "alignment": "staggered (type II), with the lower conduction edge in CdSe and the higher valence edge in AgGaTe₂"}, "standard_errors": {}, "definitions": {"valence_offset_eV": "The film's valence edge less the substrate's.", "conduction_offset_eV": "The film's conduction edge less the substrate's.", "work_of_separation_J_per_m2": "The energy to part the interface into two relaxed slabs, with the film still strained.", "shortest_distance_across_A": "The shortest distance between an atom of the substrate and one of the film.", "interface_dipole_eV": "How far joining raises the film's levels against the substrate's, from where a common vacuum level puts them."}, "search": ["the learned potential PET-MAD, with D3's dispersion, relaxed 32 placings, and has a work of separation of 0.82 J/m² for this one", "CdSe ends, before relaxing and in one cell of its face, in CdSe, CdSe at 2.2 Å", "AgGaTe₂ ends, before relaxing and in one cell of its face, in AgGaTe₂, AgGaTe₂ at 2.3 Å"], "other_endings": [], "bonding": "shortest distance across 2.45 Å (Ga–Se, the film's atom first); contacts within 1.17 times their covalent radii and 0.7 Å of both atoms' shortest: Ga–Se 1.9 per nm² at 2.45 Å, Ag–Se 1.9 per nm² at 2.60 Å, Te–Cd 3.8 per nm² at 2.77–2.85 Å", "structure": {"cell_A": [[4.321, 6.111, 0.0], [-4.321, 6.111, 0.0], [0.0, 0.0, 60.48]], "symbols": "Cd Se Cd Se Cd Se Cd Se Cd Se Cd Se Cd Se Cd Se Cd Se Cd Se Cd Se Cd Se Cd Se Cd Se Cd Se Cd Se Cd Se Cd Se Cd Se Cd Se Cd Se Cd Se Te Ag Ga Te Te Ag Ga Te Te Ag Ga Te Te Ag Ga Te Te Ag Ga Te Te Ag Ga Te Te Ag Ga Te Te Ag Ga Te Te Ag Ga Te Te Ag Ga Te", "substrate_atoms": 44, "positions_from_the_learned_potential_A": [[0.0, 0.48, 8.58], [-2.15, 7.8, 7.85], [2.17, 3.07, 10.07], [0.0, 4.6, 10.24], [0.01, 0.04, 12.4], [-2.16, 7.68, 12.31], [-2.16, 9.17, 14.5], [-0.0, 4.58, 14.5], [0.0, 0.0, 16.66], [-2.16, 7.64, 16.66], [2.16, 3.06, 18.82], [-0.0, 4.58, 18.82], [-0.0, 0.0, 20.98], [-2.16, 7.64, 20.98], [-2.16, 9.17, 23.15], [0.0, 4.58, 23.15], [0.0, 0.02, 25.27], [-2.16, 7.66, 25.34], [2.16, 3.11, 27.48], [-0.03, 4.6, 27.48], [4.24, 6.06, 29.58], [-2.2, 7.66, 29.7], [0.0, 6.59, 8.58], [2.17, 7.8, 7.85], [-2.16, 3.07, 10.07], [0.0, 10.71, 10.24], [0.01, 6.15, 12.4], [2.16, 7.68, 12.31], [2.16, 9.17, 14.5], [0.0, 10.69, 14.5], [0.0, 6.11, 16.66], [2.16, 7.64, 16.66], [-2.16, 3.06, 18.82], [0.0, 10.69, 18.82], [-0.0, 6.11, 20.98], [2.16, 7.64, 20.98], [2.16, 9.17, 23.15], [0.0, 10.69, 23.15], [-0.01, 6.11, 25.29], [2.15, 7.62, 25.28], [2.16, 9.14, 27.43], [0.02, 10.69, 27.41], [0.04, 6.16, 29.61], [2.17, 7.63, 29.56], [1.99, 7.48, 52.63], [4.09, 6.37, 51.35], [0.07, 6.42, 51.43], [-2.15, 7.64, 51.99], [-0.14, 4.35, 49.87], [2.06, 8.51, 50.07], [2.05, 2.91, 49.77], [-0.05, 10.4, 49.63], [-2.28, 7.45, 47.64], [-0.06, 5.85, 47.56], [-0.05, 12.0, 47.56], [2.17, 7.44, 47.47], [0.02, 10.5, 45.4], [-2.21, 8.91, 45.3], [2.12, 8.94, 45.31], [-0.12, 4.4, 45.23], [2.04, 7.45, 43.14], [-0.06, 11.96, 43.07], [-0.05, 5.89, 43.06], [-2.15, 7.44, 42.97], [0.02, 4.39, 40.9], [2.11, 8.91, 40.8], [-2.21, 8.94, 40.81], [-0.12, 10.51, 40.73], [-2.28, 7.45, 38.65], [-0.06, 5.85, 38.57], [-0.05, 12.0, 38.57], [2.17, 7.44, 38.48], [-0.01, 10.46, 36.45], [-2.25, 8.86, 36.26], [2.11, 8.95, 36.32], [-0.12, 4.41, 36.21], [2.08, 7.45, 34.18], [-0.04, 11.94, 34.16], [-0.04, 5.93, 34.05], [-2.15, 7.46, 33.89], [0.05, 4.4, 31.88], [2.15, 8.86, 31.83], [-2.07, 9.02, 31.74], [-0.02, 10.54, 31.82]], "relaxed_positions_A": [[0.0, 0.48, 8.58], [-2.15, 7.8, 7.85], [2.17, 3.07, 10.07], [0.0, 4.6, 10.24], [0.01, 0.04, 12.4], [-2.16, 7.68, 12.31], [-2.16, 9.17, 14.5], [0.0, 4.58, 14.5], [0.0, 0.0, 16.66], [-2.16, 7.64, 16.66], [2.16, 3.06, 18.82], [0.0, 4.58, 18.82], [0.0, 0.0, 20.98], [-2.16, 7.64, 20.98], [-2.16, 9.17, 23.15], [0.0, 4.58, 23.15], [0.0, 0.02, 25.28], [-2.16, 7.67, 25.34], [2.15, 3.11, 27.5], [-0.03, 4.6, 27.48], [4.23, 6.07, 29.57], [-2.2, 7.66, 29.7], [0.0, 6.59, 8.58], [2.17, 7.8, 7.85], [-2.16, 3.07, 10.07], [0.0, 10.71, 10.24], [0.01, 6.15, 12.4], [2.16, 7.68, 12.31], [2.16, 9.17, 14.5], [0.0, 10.69, 14.5], [0.0, 6.11, 16.66], [2.16, 7.64, 16.66], [-2.16, 3.06, 18.82], [0.0, 10.69, 18.82], [0.0, 6.11, 20.98], [2.16, 7.64, 20.98], [2.16, 9.17, 23.15], [0.0, 10.69, 23.15], [-0.01, 6.11, 25.31], [2.15, 7.63, 25.27], [2.15, 9.14, 27.43], [0.02, 10.69, 27.4], [0.04, 6.15, 29.62], [2.16, 7.64, 29.56], [2.0, 7.49, 52.63], [4.1, 6.37, 51.34], [0.08, 6.42, 51.42], [-2.14, 7.64, 51.98], [-0.13, 4.35, 49.87], [2.06, 8.51, 50.06], [2.06, 2.91, 49.76], [-0.04, 10.4, 49.63], [-2.27, 7.45, 47.63], [-0.05, 5.85, 47.56], [-0.04, 12.0, 47.55], [2.18, 7.44, 47.46], [0.02, 10.5, 45.39], [-2.2, 8.91, 45.29], [2.12, 8.94, 45.3], [-0.11, 4.4, 45.22], [2.05, 7.45, 43.13], [-0.05, 11.96, 43.06], [-0.04, 5.89, 43.05], [-2.14, 7.44, 42.97], [0.02, 4.39, 40.89], [2.12, 8.91, 40.8], [-2.2, 8.94, 40.81], [-0.11, 10.51, 40.72], [-2.27, 7.45, 38.64], [-0.05, 5.85, 38.57], [-0.04, 12.0, 38.56], [2.18, 7.44, 38.47], [-0.01, 10.46, 36.45], [-2.25, 8.84, 36.24], [2.12, 8.95, 36.33], [-0.11, 4.42, 36.19], [2.08, 7.45, 34.19], [-0.04, 11.91, 34.16], [-0.04, 5.93, 34.05], [-2.16, 7.45, 33.86], [0.06, 4.4, 31.88], [2.15, 8.86, 31.86], [-2.06, 9.02, 31.74], [-0.01, 10.54, 31.8]], "largest_force_eV_per_A": 0.027}, "run_times": ["structure search with the learned potential PET-MAD and D3 (84 atoms): 174 s on 16 vCPUs (AMD EPYC).", "r²SCAN+rVV10 potentials and edges of a bulk crystal in our DFT code, 2 runs (2 to 8 atoms): 6 to 8 s each on 16 vCPUs (AMD EPYC, Intel Xeon).", "HSE06 band edges of a bulk crystal in our DFT code, 2 runs (2 to 8 atoms): 11 to 13 s each on 16 vCPUs (AMD EPYC, Intel Xeon).", "r²SCAN+rVV10 relaxation of a slab in our DFT code, 3 runs (40 to 84 atoms): 14 to 204 s each on 16 vCPUs (AMD EPYC, Intel Xeon).", "r²SCAN+rVV10 single point of a slab in our DFT code, 3 runs (40 to 84 atoms): 68 to 389 s each on 16 vCPUs (Intel Xeon)."]}